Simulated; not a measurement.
{"formula": "Ni2RhSe4", "space_group": "Imma", "property": "magnetic ground state among collinear orders", "method": {"name": "r²SCAN", "program": "dft", "known_error": "On metals of V to Ni other than oxides and halides in our tests, it told rightly whether a magnet has a net moment or is an antiferromagnet in 82 of 96, made strong magnets' net moments 14% too large on average, and gave moments to 13 of 22 that have no magnetic order. Its competing phases and elements may have used any of our builds. Put on one zero, their energies agreed within 0.13 meV per atom in nine of ten, but about one magnetic run in fifty ended in another state."}, "notes": ["The moments are spins alone, and a site's is that within a sphere whose radius is about 0.4 of its atom's shortest bond.", "A label such as Ni1 counts that element's sites, in the structure's order.", "Moments that are too large can reverse the polarisation's sign, as they do in iron.", "In our tests r²SCAN made most magnetic metals' net moments too large, a few by over half. A weak moment can be several times too large, and even a large one may not be real.", "Without a U, r²SCAN can turn an insulating sulfide or selenide with moments into a metal, as r²SCAN did GaV₄S₈ in our tests, though most such metals had no gap in HSE06 either."], "caution": "Some of these results are doubtful; see the notes after them.", "values": {"magnetic_order": "ferrimagnetic", "kind_of_order_is_decided_in_this_method": true, "net_moment_μB_per_formula_unit": 0.17, "magnetisation_T": 0.015, "site_moments_μB": {"Ni1": -0.44, "Ni2": 0.4, "Rh": 0.05}, "spin_polarisation_at_fermi_level_percent": -6, "list_of_orders": [{"order": "the ground state's order (spins opposed in all of the Ni1–Ni2 pairs at 4.18 Å)", "energy_meV_per_magnetic_atom": 0}, {"order": "no moments", "energy_meV_per_magnetic_atom": 5.7}]}, "structure": {"cell": {"a": 7.093, "b": 7.154, "c": 10.064}, "sites": [["Ni", "4c", 0.25, 0.25, 0.25], ["Ni", "4e", 0, 0.25, 0.6261], ["Rh", "4a", 0, 0, 0], ["Se", "8h", 0, 0.0166, 0.2461], ["Se", "8i", 0.2393, 0.25, 0.0103]], "relaxed_in": "r²SCAN", "starting_structure": "a guess, made by putting other elements into another crystal's structure, and relaxing or resizing it with learned potentials"}, "ground_state": {"method": "r²SCAN", "program": "dft", "energy_above_hull_meV_per_atom": 0}, "notes_on_the_results": {"notes": ["By their coarse meshes of k-points, the list's energies can be several meV off.", "The polarisation is averaged over about 0.1 eV, and is negative since it favours the minority spin.", "Learned potentials relaxed some other structures of this formula and put them higher, and DFT didn't calculate them, so one may still be lower.", "Spins are parallel out to 3.55 Å, and opposed in all of the Ni1–Ni2 pairs at 4.18 Å and in none of the Ni2–Ni2 pairs at 4.34 Å. DFT often gives a metal weak moments that the real one lacks, so this one's may not be real.", "This is the lowest state found from 13 collinear starts. The list's distances and energies, per Ni, are from rougher runs with fewer k-points, on the structure relaxed from parallel spins. Some spins of a parallel start turned over by themselves, so there is no relaxed parallel state to compare with."]}}